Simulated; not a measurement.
{"formula": "PSeAt", "space_group": "P2_1/c", "property": "Bader charges", "method": {"name": "r²SCAN+rVV10, with Bader's analysis of the density", "program": "our DFT code", "known_error": "In our tests on over 100 crystals, our DFT code's and VASP's mean charges of an element differed by 0.01 e in the median, and by about 0.3 e at most, in perchlorates, where our DFT code's match a calculation with all the electrons."}, "notes": ["A Bader charge is not an oxidation state: in a salt it's usually smaller, and in an alloy it also counts how the atoms share the space.", "Our own script averages the atoms' charges, and gives any maximum of the density on a bond between two like atoms of a non-metal or metalloid to those atoms.", "The values leave out spin–orbit coupling.", "The remaining notes are on the crystal's structure and ground state.", "Nearly all the compounds of At from which the hull is built are copies of like elements' compounds, so a missing competing phase is likelier than usual.", "Spin–orbit coupling, left out unless a result names it, is strong in At. In our r²SCAN tests it raised four astatides' formation energies by 0.2 eV per At atom, lowered KAtF₄'s by as much, and narrowed the astatides' gaps by up to 0.9 eV.", "The gap in r²SCAN+rVV10 is typically 20 to 30% too narrow, by our tests.", "With spin–orbit coupling a gap in r²SCAN+rVV10 is usually too narrow, so it needn't be nearer the real one than the gap without."], "structure": {"cell": {"a": 8.925, "b": 4.386, "c": 13.659, "beta": 135.8}, "sites": [["P", "4e", 0.0048, 0.167, 0.353], ["Se", "4e", 0.2119, 0.0292, 0.3185], ["At", "4e", 0.318, 0.028, 0.0876]], "relaxed_in": "r²SCAN+rVV10", "starting_structure": "a guess, made by putting other elements into another crystal's structure, with its cell estimated from like compounds, by learned potentials and a fit to DFT's volumes"}, "values": {"mean_charges_e": {"P": 0.29, "Se": -0.25, "At": -0.05}, "mean_basin_volumes_Å3": {"P": 21.3, "Se": 28.3, "At": 43.6}}, "ground_state": {"method": "r²SCAN+rVV10", "program": "our DFT code", "energy_above_hull_meV_per_atom": 40, "magnetic_order": "none"}, "run_times": {"this_property": ["Our DFT code, r²SCAN+rVV10 single point with Bader charges (12 atoms, 108 k-points): 15 s on 16 vCPUs (Intel Xeon)."]}}